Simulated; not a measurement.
{"material": "amorphous Si₇₂Mg₁₄Ti₈Sc₆ oxynitride with 23% N", "family": "silicate, aluminate and oxynitride glasses", "design": {"Al": 0, "Mg": 14, "Sr": 0, "La": 0, "Y": 0, "Sc": 6, "Ta": 0, "Ti": 8, "nitrogen": 23}, "nominal_atomic_percent": {"Si": 27.26, "Mg": 5.3, "Ti": 3.03, "Sc": 2.27, "O": 47.85, "N": 14.29}, "method": "One small cell of this glass, which a learned potential quenched from the melt. r²SCAN in the DFT code relaxed the atoms without spin, in a cell whose volume the potential had set, and HSE06 was run on the result. A gap lies between a cell's highest filled and lowest empty levels at Γ, so tail and defect states count. The formation energy is from the elements' crystals and O₂ and N₂ molecules, with no correction. The quench is many orders of magnitude faster than any real melt's, and the glass has no hydrogen or pores, so a deposited film may be denser or lighter. This composition may crystallise, unmix or lose nitrogen when it is really melted.", "check_against_measurements": "None of these values has been checked against measurements.", "atoms_in_the_cell": {"Mg": 4, "N": 12, "O": 39, "Sc": 2, "Si": 22, "Ti": 3}, "shows_crystalline_order": false, "formation_energy_ev_per_atom": -2.494, "r2scan_gap_ev": 2.501, "hse06_gap_ev": 3.607, "relaxation": {"converged": true, "steps": 6, "energy_change_ev": -0.123, "largest_force_left_ev_per_angstrom": 0.054}, "structure_from_the_learned_potential": {"cubic_cell_side_angstrom": 10.22, "positions_angstrom": {"Mg": [[0.494, 4.885, 7.327], [6.491, 2.891, 5.8], [7.013, 0.393, 7.782], [2.584, 10.211, 6.177]], "N": [[4.827, 1.089, 2.388], [4.997, 5.875, 7.291], [1.351, 9.971, 9.037], [10.101, 0.902, 3.517], [6.437, 3.303, 3.65], [6.445, 2.291, 0.75], [9.023, 8.643, 9.552], [9.892, 1.019, 0.589], [2.628, 1.122, 4.443], [3.008, 1.523, 7.464], [8.962, 0.82, 8.166], [2.584, 7.907, 0.454]], "O": [[3.501, 5.934, 4.954], [7.254, 4.747, 5.626], [7.044, 7.928, 1.273], [6.643, 4.696, 9.033], [9.031, 3.414, 9.864], [8.298, 1.631, 5.555], [4.579, 6.191, 9.854], [0.763, 3.491, 1.368], [6.874, 5.995, 3.127], [6.605, 2.284, 7.809], [1.124, 7.401, 8.495], [1.772, 7.416, 2.933], [6.432, 9.832, 9.693], [8.961, 4.617, 3.662], [9.286, 6.026, 8.355], [6.755, 7.456, 8.791], [1.338, 5.039, 3.244], [2.82, 5.293, 1.204], [2.564, 4.437, 7.014], [9.584, 3.338, 7.118], [8.3, 9.407, 4.785], [0.529, 1.007, 6.122], [2.154, 8.377, 5.571], [2.069, 0.739, 1.902], [0.18, 6.72, 0.632], [3.635, 1.051, 9.977], [7.081, 7.389, 6.126], [6.112, 8.374, 3.821], [4.667, 7.091, 2.063], [3.529, 8.668, 8.117], [0.258, 9.029, 1.774], [1.352, 2.471, 9.323], [4.541, 3.509, 6.131], [3.069, 3.077, 2.561], [6.044, 9.604, 6.334], [4.206, 3.687, 8.8], [7.444, 0.959, 3.035], [0.706, 3.153, 4.759], [0.471, 5.75, 5.459]], "Sc": [[7.481, 5.845, 7.338], [5.279, 7.96, 7.51]], "Si": [[6.191, 7.338, 2.56], [9.84, 10.21, 9.356], [6.896, 8.697, 5.216], [3.948, 5.093, 6.222], [9.447, 1.774, 6.856], [0.199, 4.596, 4.307], [1.177, 7.747, 1.479], [6.301, 2.073, 2.559], [0.471, 0.395, 1.976], [7.336, 4.674, 3.969], [3.666, 6.636, 0.883], [8.537, 0.687, 4.179], [0.113, 2.624, 0.172], [2.341, 1.186, 8.973], [3.522, 3.063, 7.418], [1.033, 1.57, 4.639], [5.061, 5.077, 8.803], [7.337, 8.439, 9.961], [2.042, 4.186, 2.05], [3.205, 1.455, 2.895], [2.233, 8.481, 9.066], [9.935, 7.16, 9.322]], "Ti": [[1.926, 6.93, 4.676], [7.317, 2.939, 9.391], [5.233, 0.842, 0.53]]}}, "structure_relaxed_by_dft": {"cubic_cell_side_angstrom": 10.22, "positions_angstrom": {"Mg": [[0.514, 4.869, 7.303], [6.502, 2.876, 5.828], [7.047, 0.367, 7.802], [2.547, 10.199, 6.187]], "N": [[4.824, 1.1, 2.377], [4.969, 5.897, 7.277], [1.361, 9.975, 9.05], [10.102, 0.901, 3.515], [6.424, 3.301, 3.674], [6.451, 2.302, 0.764], [9.013, 8.633, 9.549], [9.869, 1.019, 0.587], [2.64, 1.107, 4.443], [3.032, 1.515, 7.489], [8.99, 0.811, 8.148], [2.597, 7.915, 0.46]], "O": [[3.5, 5.918, 4.924], [7.267, 4.73, 5.654], [7.014, 7.922, 1.272], [6.635, 4.73, 8.998], [9.01, 3.403, 9.85], [8.3, 1.638, 5.55], [4.584, 6.201, 9.864], [0.755, 3.48, 1.356], [6.877, 6.003, 3.167], [6.601, 2.261, 7.859], [1.131, 7.415, 8.492], [1.774, 7.45, 2.934], [6.446, 9.839, 9.708], [8.952, 4.588, 3.688], [9.286, 6.028, 8.346], [6.747, 7.489, 8.773], [1.327, 5.039, 3.24], [2.818, 5.286, 1.198], [2.566, 4.44, 7.02], [9.614, 3.33, 7.104], [8.302, 9.412, 4.777], [0.55, 1.003, 6.113], [2.133, 8.315, 5.608], [2.051, 0.773, 1.891], [0.192, 6.726, 0.623], [3.633, 1.052, 9.99], [7.115, 7.384, 6.09], [6.103, 8.395, 3.816], [4.668, 7.058, 2.089], [3.541, 8.661, 8.132], [0.259, 9.041, 1.735], [1.333, 2.469, 9.306], [4.545, 3.512, 6.138], [3.06, 3.081, 2.584], [6.057, 9.591, 6.328], [4.218, 3.699, 8.796], [7.43, 0.943, 3.027], [0.721, 3.143, 4.756], [0.486, 5.737, 5.454]], "Sc": [[7.484, 5.881, 7.305], [5.272, 7.967, 7.5]], "Si": [[6.189, 7.332, 2.577], [9.831, 10.203, 9.357], [6.909, 8.703, 5.2], [3.936, 5.092, 6.199], [9.472, 1.768, 6.847], [0.201, 4.581, 4.305], [1.181, 7.753, 1.477], [6.311, 2.079, 2.561], [0.466, 0.404, 1.969], [7.335, 4.666, 3.991], [3.664, 6.632, 0.898], [8.538, 0.692, 4.169], [0.095, 2.618, 0.163], [2.331, 1.193, 8.985], [3.533, 3.061, 7.421], [1.046, 1.561, 4.629], [5.044, 5.102, 8.794], [7.325, 8.447, 9.97], [2.03, 4.183, 2.057], [3.19, 1.457, 2.892], [2.241, 8.489, 9.074], [9.942, 7.161, 9.315]], "Ti": [[1.919, 6.912, 4.666], [7.291, 2.988, 9.402], [5.222, 0.859, 0.533]]}}, "run_times": ["a learned potential's quench at 7 K/ps in LAMMPS, 4 melts to a run, 4 runs (399 to 401 atoms): 4,587 to 5,388 s each on 4 vCPUs (AMD EPYC).", "a learned potential's quench of 6 small cells in LAMMPS (82 atoms): 259 s on 4 vCPUs (AMD EPYC).", "r²SCAN relaxation, 6 runs (79 to 84 atoms): 19 to 94 s each on 16 vCPUs (AMD EPYC, Intel Xeon).", "r²SCAN single point, 6 runs (79 to 84 atoms): 5 to 20 s each on 16 vCPUs (AMD EPYC, Intel Xeon).", "HSE06 single point, 6 runs (79 to 84 atoms): 12 to 35 s each on 16 vCPUs (AMD EPYC, Intel Xeon)."]}